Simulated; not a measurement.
{"formula": "LaPtZnAl2", "space_group": "P4/nmm", "property": "Bader charges", "method": {"name": "r²SCAN, with Bader's analysis of the density", "program": "our DFT code", "known_error": "In our tests on over 100 crystals, our DFT code's and VASP's mean charges of an element differed by 0.01 e in the median, and by about 0.3 e at most, in perchlorates, where our DFT code's match a calculation with all the electrons."}, "notes": ["Sites are numbered by element in the order of the structure's list, and are given only where an element's atoms differ by 0.05 e or more.", "A Bader charge is not an oxidation state: in a salt it's usually smaller, and in an alloy it also counts how the atoms share the space.", "Our own script averages the atoms' charges, and gives any maximum of the density on a bond between two like atoms of a non-metal or metalloid to those atoms.", "Electrons between the atoms, as in an electride, count as an atom's unless the density has a maximum there.", "The values leave out spin–orbit coupling."], "structure": {"origin_choice": 2, "cell": {"a": 4.344, "c": 10.536}, "sites": [["La", "2c", 0.25, 0.25, 0.2495], ["Pt", "2c", 0.25, 0.25, 0.6257], ["Zn", "2a", 0.75, 0.25, 0], ["Al", "2b", 0.75, 0.25, 0.5], ["Al", "2c", 0.25, 0.25, 0.8616]], "relaxed_in": "r²SCAN", "starting_structure": "a guess, made by putting other elements into another crystal's structure, and relaxing or resizing it with learned potentials"}, "values": {"mean_charges_e": {"La": 1.55, "Pt": -3.23, "Zn": -0.92, "Al": 1.3}, "charges_of_unlike_sites_e": {"Al1": 1.79, "Al2": 0.82}, "mean_basin_volumes_Å3": {"La": 22.1, "Pt": 34.5, "Zn": 21.7, "Al": 10.6}}, "ground_state": {"method": "r²SCAN", "program": "our DFT code", "energy_above_hull_meV_per_atom": 0, "magnetic_order": "none"}, "run_times": {"this_property": ["Our DFT code, r²SCAN single point with Bader charges (10 atoms, 432 k-points): 28 s on 4 vCPUs (AMD EPYC)."]}}